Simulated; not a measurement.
{"series": "Adsorption of the methylchlorosilanes on Si(111), with one CH₃ on each top Si atom", "what_changes": "the number of Cl", "about": "These values are gathered from the members' own records, and the series may have further members that aren't given here. A pair of members is compared in the methods that have both. The methods disagree on it if two put it in opposite orders, each by more than any stated margin, and it's otherwise too close to tell if one is within that margin. Signs are counted likewise. A percentage is null where the mean size is within the margin. Agreement between methods doesn't show that they're right.", "quantities": [{"quantity": "adsorption energy, in eV", "methods_and_checks": ["Plane-wave PAW DFT, with one adsorbate in a periodic slab's cell. A learned potential proposed the poses, r²SCAN+rVV10 relaxed the best, and the other functionals took its lowest structure, which they relaxed again on metals and left as it was elsewhere, so another form may be lower in them. Each value is for the lowest structure found in which the adsorbate stays whole, counted from the clean slab and the free adsorbate, and is negative for binding. A member that reacted in every start, or in effect in its lowest structure, is missing. Reactions weren't searched for and no barrier was calculated, so a member with no remark on a lower product may be only metastable too. Members can also differ in their cell, as each one's coverage shows, and unlike surfaces in their slab's thickness and in how fully they're ended."], "members": [{"member": "SiMe4", "note": "0.9 per nm²; no bond to the surface; its class is unchecked against measurements", "r²SCAN+rVV10": -0.28, "rev-vdW-DF2": -0.27, "RPBE-D3": -0.29, "HSE06-D3": -0.32, "ωB97M-V": -0.32}, {"member": "SiMe3Cl", "note": "0.9 per nm²; no bond to the surface; its class is unchecked against measurements", "r²SCAN+rVV10": -0.3, "rev-vdW-DF2": -0.29, "RPBE-D3": -0.3, "HSE06-D3": -0.34, "ωB97M-V": -0.35}, {"member": "SiCl4", "note": "0.9 per nm²; no bond to the surface; its class is unchecked against measurements", "r²SCAN+rVV10": -0.32, "rev-vdW-DF2": -0.29, "RPBE-D3": -0.3, "HSE06-D3": -0.37, "ωB97M-V": -0.37}], "agreement": {"margin": 0.05, "all methods": {"on_each_member's_sign": {"agree": 3, "disagree": 0}, "on_each_pair's_order": {"agree": 0, "disagree": 0, "too_close_to_tell": 3}}, "rev-vdW-DF2 against r²SCAN+rVV10": {"on_each_member's_sign": {"agree": 3, "disagree": 0}, "on_each_pair's_order": {"agree": 0, "disagree": 0, "too_close_to_tell": 3}, "mean_difference": 0.0167, "mean_absolute_difference_as_percent_of_the_mean_size": 5.6, "mean_absolute_difference_in_changes_between_members_as_percent_of_their_mean_size": null}, "RPBE-D3 against r²SCAN+rVV10": {"on_each_member's_sign": {"agree": 3, "disagree": 0}, "on_each_pair's_order": {"agree": 0, "disagree": 0, "too_close_to_tell": 3}, "mean_difference": 0.00333, "mean_absolute_difference_as_percent_of_the_mean_size": 3.3, "mean_absolute_difference_in_changes_between_members_as_percent_of_their_mean_size": null}, "HSE06-D3 against r²SCAN+rVV10": {"on_each_member's_sign": {"agree": 3, "disagree": 0}, "on_each_pair's_order": {"agree": 0, "disagree": 0, "too_close_to_tell": 3}, "mean_difference": -0.0433, "mean_absolute_difference_as_percent_of_the_mean_size": 14.4, "mean_absolute_difference_in_changes_between_members_as_percent_of_their_mean_size": null}, "ωB97M-V against r²SCAN+rVV10": {"on_each_member's_sign": {"agree": 3, "disagree": 0}, "on_each_pair's_order": {"agree": 0, "disagree": 0, "too_close_to_tell": 3}, "mean_difference": -0.0467, "mean_absolute_difference_as_percent_of_the_mean_size": 15.6, "mean_absolute_difference_in_changes_between_members_as_percent_of_their_mean_size": null}}}]}